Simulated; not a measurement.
{"formula": "KLi3SiS4", "space_group": "P-1", "property": "orbital make-up of the electronic states", "method": {"name": "r²SCAN, with Löwdin's projections of the states", "program": "our DFT code", "known_error": "In our tests on 61 crystals, our DFT code and VASP agreed within 0.05 eV on a centre and 1 point on a share nine times in ten, but another choice of orbitals often changes a share by 10 to 60% of itself, and typically moves a centre by 0.1 eV, or by 0.3 for an early metal's d and 0.7 for a metal's p."}, "notes": ["Our DFT code projects the states on free atoms' orbitals, made orthogonal by Löwdin's method, and our own script averages over energy, so counts and shares are approximate.", "A shell's centre is the mean energy of the middle 80% of its filled states, over all its element's atoms, and its marks are the means around their 10% and 90% points. Its count includes its share of the bonds, so a formally empty shell has one too.", "Energies are from the valence-band top, and states are counted down to −17 eV. A shell may have gaps between its marks, so its centre is a mean and needn't be a level. Weight in a distant band can pull a mark far out, and the centre too.", "The shares of the highest filled and the lowest empty state are means over any states that are degenerate with them. Those within 0.3 eV can differ, since a flatter band nearby can outweigh that state.", "The remaining notes are on the crystal's structure and ground state.", "The gap in r²SCAN is typically 20 to 30% too narrow, by our tests."], "caution": "Some of these results are doubtful; see the notes after them.", "values": {"filled_shells": {"K 3p": {"electrons_per_atom": 6.0, "centre_eV": -12.87, "lower_mark_eV": -13.1, "upper_mark_eV": -12.6}, "Si 3p": {"electrons_per_atom": 2.2, "centre_eV": null, "lower_mark_eV": null, "upper_mark_eV": -3.1}, "S 3p": {"electrons_per_atom": 5.1, "centre_eV": -1.66, "lower_mark_eV": -4.1, "upper_mark_eV": -0.4}}, "shares_within_0.3_eV_of_the_valence_band_top_percent": {"S 3p": 97, "the rest": 2}, "shares_within_0.3_eV_of_the_conduction_band_bottom_percent": {"S 3p": 27, "Si 3p": 6, "the rest": 67}, "shares_of_the_highest_filled_state_percent": {"S 3p": 98, "the rest": 1}, "shares_of_the_lowest_empty_state_percent": {"S 3p": 26, "Si 3p": 8, "the rest": 65}}, "structure": {"cell": {"a": 7.218, "b": 9.062, "c": 11.85, "alpha": 83.63, "beta": 77.92, "gamma": 80.98}, "sites": [["K", "2i", 0.0223, 0.1252, 0.1341], ["K", "2i", 0.0373, 0.359, 0.3758], ["Li", "2i", 0.1518, 0.4536, 0.9025], ["Li", "2i", 0.1687, 0.1768, 0.6494], ["Li", "2i", 0.3255, 0.8854, 0.401], ["Li", "2i", 0.4216, 0.0393, 0.8801], ["Li", "2i", 0.4508, 0.5442, 0.3825], ["Li", "2i", 0.4918, 0.3219, 0.1144], ["Si", "2i", 0.1583, 0.7032, 0.1529], ["Si", "2i", 0.4251, 0.7884, 0.6413], ["S", "2i", 0.1294, 0.2035, 0.8588], ["S", "2i", 0.1688, 0.6971, 0.3321], ["S", "2i", 0.1839, 0.9268, 0.5983], ["S", "2i", 0.1943, 0.4824, 0.0978], ["S", "2i", 0.3322, 0.6032, 0.7548], ["S", "2i", 0.3558, 0.8355, 0.045], ["S", "2i", 0.4018, 0.3077, 0.5109], ["S", "2i", 0.4025, 0.1067, 0.2746]], "relaxed_in": "r²SCAN", "starting_structure": "a guess, made by putting other elements into another crystal's structure, and relaxing or resizing it with learned potentials"}, "ground_state": {"method": "r²SCAN", "program": "our DFT code", "energy_above_hull_meV_per_atom": 0, "magnetic_order": "none"}, "notes_on_the_results": {"notes": ["Part of Si 3p lies far down, among the s bands, which pull its lower mark down to −11.7 eV, and can pull its centre too, which comes out at −6.27 eV, so neither is given as a value.", "The highest energy at which K 3p holds most of the states is −12.64 eV, and the next band begins 0.75 eV above that.", "The rest of the states lies in shells that aren't named, such as most elements' outer s, or in no orbital, as between the atoms. At the conduction-band bottom it is so large that the named shells are a poor description. Most metals' empty p shells aren't projected on, so their neighbours' counts and shares take in part of that weight.", "The remaining notes are on the crystal's structure and ground state.", "The crystal's relaxation moved far from the starting structure."]}, "run_times": {"this_property": ["Our DFT code, r²SCAN single point with density of states (36 atoms, 36 k-points, 280-point k-mesh for the density of states): 4.0 min on 16 vCPUs (Intel Xeon)."]}}